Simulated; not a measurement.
{"series": "Adsorption of the radicals CH3, NH2, OH and F on bare rutile GeO₂(110)", "what_changes": "the element", "about": "These values are gathered from the members' own records, and the series may have further members that aren't given here. A pair of members is compared in the methods that have both. The methods disagree on it if two put it in opposite orders, each by more than any stated margin, and it's otherwise too close to tell if one is within that margin. Signs are counted likewise. A percentage is null where the mean size is within the margin. Agreement between methods doesn't show that they're right.", "quantities": [{"quantity": "adsorption energy, in eV", "methods_and_checks": ["Plane-wave PAW DFT, with one adsorbate in a periodic slab's cell. A learned potential proposed the poses, r²SCAN+rVV10 relaxed the best, and the other functionals took its lowest structure, which they relaxed again on metals and left as it was elsewhere, so another form may be lower in them. Each value is for the lowest structure found in which the adsorbate stays whole, counted from the clean slab and the free adsorbate, and is negative for binding. A member that reacted in every start, or in effect in its lowest structure, is missing. Reactions weren't searched for and no barrier was calculated, so a member with no remark on a lower product may be only metastable too. Members can also differ in their cell, as each one's coverage shows, and unlike surfaces in their slab's thickness and in how fully they're ended."], "members": [{"member": "NH2", "note": "0.9 per nm²; N bonded to the surface's Ge at 1.99 Å; its class is unchecked against measurements", "r²SCAN+rVV10": -1.7, "rev-vdW-DF2": -1.52, "RPBE-D3": -1.34, "HSE06-D3": -1.61, "ωB97M-V": -1.64}, {"member": "OH", "note": "0.9 per nm²; O bonded to the surface's Ge at 1.79 Å, hydrogen-bonded; this state may have a partly filled band, so its energy may depend more than usual on the coverage; its class is unchecked against measurements; its own record has a doubt", "r²SCAN+rVV10": -1.39, "rev-vdW-DF2": -1.65, "RPBE-D3": -1.38, "HSE06-D3": -0.55}, {"member": "F", "note": "0.9 per nm²; F bonded to the surface's Ge at 1.73 Å; this state may have a partly filled band, so its energy may depend more than usual on the coverage; its class is unchecked against measurements; its own record has a doubt", "r²SCAN+rVV10": -2.41, "rev-vdW-DF2": -2.67, "RPBE-D3": -2.35, "HSE06-D3": -1.44}], "agreement": {"margin": 0.05, "all methods": {"on_each_member's_sign": {"agree": 3, "disagree": 0}, "on_each_pair's_order": {"agree": 1, "disagree": 2}}, "rev-vdW-DF2 against r²SCAN+rVV10": {"on_each_member's_sign": {"agree": 3, "disagree": 0}, "on_each_pair's_order": {"agree": 2, "disagree": 1}, "mean_difference": -0.113, "mean_absolute_difference_as_percent_of_the_mean_size": 12.7, "mean_absolute_difference_in_changes_between_members_as_percent_of_their_mean_size": 43.1}, "RPBE-D3 against r²SCAN+rVV10": {"on_each_member's_sign": {"agree": 3, "disagree": 0}, "on_each_pair's_order": {"agree": 2, "disagree": 0, "too_close_to_tell": 1}, "mean_difference": 0.143, "mean_absolute_difference_as_percent_of_the_mean_size": 7.8, "mean_absolute_difference_in_changes_between_members_as_percent_of_their_mean_size": 34.3}, "HSE06-D3 against r²SCAN+rVV10": {"on_each_member's_sign": {"agree": 3, "disagree": 0}, "on_each_pair's_order": {"agree": 2, "disagree": 1}, "mean_difference": 0.633, "mean_absolute_difference_as_percent_of_the_mean_size": 34.5, "mean_absolute_difference_in_changes_between_members_as_percent_of_their_mean_size": 86.3}}}]}